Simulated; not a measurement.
{"formula": "Li7CoN4", "space_group": "P4_2/nmc", "property": "Bader charges", "method": {"name": "r²SCAN, with Bader's analysis of the density", "program": "our DFT code", "known_error": "In our tests on over 100 crystals, our DFT code's and VASP's mean charges of an element differed by 0.01 e in the median, and by about 0.3 e at most, in perchlorates, where our DFT code's match a calculation with all the electrons."}, "notes": ["A Bader charge is not an oxidation state: in a salt it's usually smaller, and in an alloy it also counts how the atoms share the space.", "Our own script averages the atoms' charges, and gives any maximum of the density on a bond between two like atoms of a non-metal or metalloid to those atoms."], "caution": "The crystal's structure or ground state is in some doubt; see the notes after the results.", "structure": {"origin_choice": 2, "cell": {"a": 6.657, "c": 4.779}, "sites": [["Li", "2a", 0.75, 0.25, 0.75], ["Li", "4d", 0.25, 0.25, 0.1492], ["Li", "8f", 0.011, 0.989, 0.25], ["Co", "2b", 0.75, 0.25, 0.25], ["N", "8g", 0.25, 0.5244, 0.9582]], "relaxed_in": "r²SCAN", "starting_structure": "a guess, made by putting other elements into another crystal's structure, and relaxing or resizing it with learned potentials"}, "values": {"mean_charges_e": {"Li": 0.86, "Co": 1.12, "N": -1.78}, "mean_basin_volumes_Å3": {"Li": 3.0, "Co": 9.1, "N": 18.9}}, "ground_state": {"method": "r²SCAN", "program": "our DFT code", "energy_above_hull_meV_per_atom": 0, "magnetic_order": "none"}, "notes_on_the_results": {"notes": ["The remaining notes are on the crystal's structure and ground state.", "In r²SCAN, a gap as narrow as this crystal's is often half the real one, or less."]}, "run_times": {"this_property": ["Our DFT code, r²SCAN single point with Bader charges (24 atoms, 180 k-points): 31 s on 4 vCPUs (Intel Xeon)."]}}